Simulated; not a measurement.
{"property": "nucleation of a metal on a surface: a small cluster, flat against heaped", "metal": "In", "atoms": 3, "substrate": "Si(111), with one CH₃ on each top Si atom", "series": ["In clusters on Si(111), with one CH₃ on each top Si atom, by the number of atoms", "Clusters of 3 atoms on Si(111), with one CH₃ on each top Si atom, by the metal", "Clusters of 3 In atoms, by the substrate"], "slab": "The slab was cut from the bulk crystal, with 3 bilayers and an H-capped back. The lowest bilayer and its H are held. Its cell has 99 atoms. A cluster on top may be only metastable, and bindings can't be compared between metals here.", "method": "Plane-wave PAW DFT, with a dipole correction, a 2×2 k-mesh and 0.03 eV of Gaussian smearing, from which the energies are extrapolated to none. r²SCAN+rVV10 (cutoff 510 eV) chose the structures. PBEsol (510 eV) and rev-vdW-DF2 (510 eV) relaxed those again wherever they give a value, with no wider search. All are on r²SCAN+rVV10's lattice. In the DFT code each final energy had a search for lower electronic states with collinear spins, which doesn't try every magnetic order. There is no spin–orbit, zero-point or thermal term, and no vibrations were calculated. The free atom is in each method's lowest state, which needn't be the real atom's.", "search": "The learned potentials PET-MAD-S v1.6.0 and PET-OMat-S v1.0.0 (with D3) and a third one relaxed 390 random, grown and altered starts, and any that split or came within 4.3 Å of its periodic image was dropped. r²SCAN+rVV10 at 450 eV on a 1×1 k-mesh shifted off Γ began to relax 17 of their low structures, and went on with 8, of which 4 had the full settings. A potential also chose some of the relaxations' steps, but every structure here ends on DFT's own forces (at most 0.06 eV/Å, or 0.08 in the other relaxed methods).", "definitions": "A cluster is heaped if an atom sits on top of others, or stands over 1.2 Å above one and clearly further from the slab, so an upright one counts. Any other is called flat, and can be tilted, puckered or even three-dimensional. Either may be a saddle. One under which a bond of the slab has parted counts apart, as reacted. Reactions, alloying and defects weren't searched for. But for their difference, the energies are of the lower of flat and heaped, and a positive binding is a gain.", "known_errors": "This method missed our own marks against measurements. In r²SCAN+rVV10, dimers' binding on metals had a median error of 47% (0.09 eV; always guessing the measured median gives 34%), too strong in 6 of 14, with the right sign in 10 of 11 changes over 0.1 eV. Lone atoms' binding, nearly all on metals, had a median error of 26% (0.53 eV; always guessing the measured median gives 15%), too strong in 21 of 26, with the right sign in 48 of 62 changes over 0.1 eV. Whether the flat cluster of six is the lower gave the observed wetting in 50 of 59 pairs, and wrongly said 'wets' in 9 and 'does not wet' in 0, while guessing that metals alone are wetted gets 50. No nitride, silica or passivated face was among these. A search of twice the effort from another seed, on 25 random pairs of this sort, ended over 0.1 eV lower for 8 of 129 structures and as much higher for 1 (by at most 1.2 eV, or 11% of that one's binding against free atoms). It found 6 forms that the first hadn't, and missed 3. With a denser mesh (and a metal one layer thicker) or a wider sheet, the binding per atom of 12 clusters of four against free atoms moved by at most 0.09 eV (2%). Heaped less flat moved by at most 0.11 eV (10% of its mean size), but for one case whose new search missed the lowest heap, by 2.0 eV.", "energies_eV": {"heaped less flat, for the whole cluster (positive if flat is lower)": {"r²SCAN+rVV10": 0.04, "PBEsol": -0.01, "rev-vdW-DF2": 0.04}, "binding per atom, against lone adatoms": {"r²SCAN+rVV10": 0.91, "PBEsol": 0.95, "rev-vdW-DF2": 0.85}, "binding of the last atom, against a lone adatom": {"r²SCAN+rVV10": 1.4, "PBEsol": 1.53, "rev-vdW-DF2": 1.33}, "binding per atom, against free atoms": {"r²SCAN+rVV10": 1.18, "PBEsol": 1.17, "rev-vdW-DF2": 1.1}}, "agreement_on_the_sign": {"heaped less flat, for the whole cluster (positive if flat is lower)": "too close to tell, as a value is within 0.05 eV of zero", "binding per atom, against lone adatoms": "all 3 methods agree"}, "structures_in_r²SCAN+rVV10": {"surface_cell_ang": [[11.53, 0.0], [-5.77, 9.99]], "flat": {"shape": "planar", "raised_atoms": 0, "distances_between_neighbours_ang": [2.9, 2.9, 3.45], "each_atom's_nearest_in_the_slab_ang": ["H 3.20, H 3.34, H 3.41", "H 3.43", "H 3.15, H 3.47, H 3.53"], "heights_over_the_clean_slab's_highest_atom_but_H_ang": [3.35, 3.8, 3.41], "largest_move_of_a_slab_atom_but_H_ang": 0.02, "bader_charge_e": 0.08, "atoms'_Hirshfeld_moments_muB": [0.9, 1.0, 0.9], "moment_of_the_cell_muB": 3.0, "highest_filled_and_lowest_empty_level_on_the_mesh_from_the_vacuum_eV": [-4.03, -3.18], "binding_within_the_cluster_lifted_off_and_frozen_eV": 3.16, "binding_of_that_frozen_cluster_to_the_slab_eV": 0.39, "distance_to_its_periodic_image_ang": 8.5, "atoms_from_its_middle_ang": ["In -0.92 -1.65 -0.17", "In 1.52 -0.14 0.28", "In -0.60 1.79 -0.11"], "nearest_slab_atoms_ang": ["H -1.23 1.25 -3.16", "H -0.94 -0.49 -3.15", "H -0.69 -3.15 -3.14", "H 0.72 -2.09 -3.13", "H 1.25 0.17 -3.13", "H -0.69 3.49 -3.13", "H 0.93 2.79 -3.13"]}, "heaped": {"shape": "planar", "raised_atoms": 1, "distances_between_neighbours_ang": [2.91, 2.91, 3.43], "each_atom's_nearest_in_the_slab_ang": ["H 5.38", "H 3.09, H 3.34, H 3.45", "H 3.17, H 3.34, H 3.49, H 3.50"], "heights_over_the_clean_slab's_highest_atom_but_H_ang": [5.68, 3.34, 3.32], "largest_move_of_a_slab_atom_but_H_ang": 0.02, "bader_charge_e": 0.06, "atoms'_Hirshfeld_moments_muB": [1.0, 0.9, 0.9], "moment_of_the_cell_muB": 3.0, "highest_filled_and_lowest_empty_level_on_the_mesh_from_the_vacuum_eV": [-3.99, -3.17], "binding_within_the_cluster_lifted_off_and_frozen_eV": 3.16, "binding_of_that_frozen_cluster_to_the_slab_eV": 0.35, "distance_to_its_periodic_image_ang": 8.7, "atoms_from_its_middle_ang": ["In 0.02 -0.02 1.57", "In -1.51 -0.82 -0.77", "In 1.49 0.84 -0.80"], "nearest_slab_atoms_ang": ["H -1.09 -0.12 -3.75", "H 0.33 0.94 -3.74", "H -1.60 -2.39 -3.72", "H 2.76 -0.13 -3.73", "H -3.31 -0.82 -3.72", "H 2.45 2.50 -3.72", "H 0.53 -0.82 -3.73"]}}, "lone_adatom": {"binding_against_the_free_atom_eV": {"r²SCAN+rVV10": 0.28, "PBEsol": 0.22, "rev-vdW-DF2": 0.25}, "in_r²SCAN+rVV10": {"each_atom's_nearest_in_the_slab_ang": ["H 2.73, H 2.97, H 3.04"], "heights_over_the_clean_slab's_highest_atom_but_H_ang": [2.89], "largest_move_of_a_slab_atom_but_H_ang": 0.03, "bader_charge_e": 0.07, "atoms'_Hirshfeld_moments_muB": [0.8], "moment_of_the_cell_muB": 1.0, "highest_filled_and_lowest_empty_level_on_the_mesh_from_the_vacuum_eV": [-3.02, -2.87]}}, "free_atom's_unpaired_electrons": {"r²SCAN+rVV10": 1.0, "PBEsol": 1.0, "rev-vdW-DF2": 1.0, "HSE06+D3(BJ)": 1.0}, "clean_slab_in_r²SCAN+rVV10": {"band_edges_from_the_vacuum_on_a_3x3_mesh_through_Gamma_eV": [-3.96, -2.72]}, "other_runs": "Those of the lone adatom, the clean slab and the other references are in this pair's record of two atoms, and each smaller cluster's in its own.", "run_times": ["relaxations with a learned potential, and not DFT, 4 runs (102 atoms): 1 to 7 s each on one shared H100.", "search for a cluster's structures on the learned potential PET-MAD-S v1.6.0 (102 atoms): 360 s on 8 vCPUs (Intel Xeon).", "search for a cluster's structures on the learned potential PET-OMat-S v1.0.0 (102 atoms): 1,336 s on 8 vCPUs (AMD EPYC).", "r²SCAN+rVV10 points of a first look at a cluster, in the DFT code, 5 runs (102 atoms): 66 to 130 s each on 8 vCPUs (AMD EPYC).", "r²SCAN+rVV10 points of a first look at a cluster (first steps chosen on PET-MAD-S v1.6.0, corrected to them), in the DFT code, 4 runs (102 atoms): 112 to 338 s each on 8 vCPUs (AMD EPYC, Intel Xeon).", "r²SCAN+rVV10 points of a first look at a cluster (first steps chosen on PET-OMat-S v1.0.0, corrected to them), in the DFT code, 8 runs (102 atoms): 88 to 271 s each on 8 vCPUs (AMD EPYC, Intel Xeon).", "r²SCAN+rVV10 points that relax a cluster (first steps chosen on PET-OMat-S v1.0.0, corrected to them), in the DFT code, 2 runs (102 atoms): 210 to 287 s each on 8 vCPUs (AMD EPYC).", "r²SCAN+rVV10 points that relax a cluster (first steps chosen on PET-MAD-S v1.6.0, corrected to them), in the DFT code, 2 runs (102 atoms): 81 to 263 s each on 8 vCPUs (AMD EPYC).", "r²SCAN+rVV10 points that relax a cluster, in the DFT code, 2 runs (102 atoms): 153 to 247 s each on 8 vCPUs (AMD EPYC, Intel Xeon).", "r²SCAN+rVV10 points that relax a cluster, with the search for lower states, in the DFT code, 3 runs (102 atoms): 505 to 1,173 s each on 16 vCPUs (Intel Xeon).", "r²SCAN+rVV10 points that relax a cluster, with the search for lower states (first steps chosen on PET-OMat-S v1.0.0, corrected to them), in the DFT code (102 atoms): 627 s on 16 vCPUs (Intel Xeon).", "PBEsol points that relax a cluster, with the search for lower states, in the DFT code, 2 runs (102 atoms): 218 to 534 s each on 16 vCPUs (Intel Xeon).", "rev-vdW-DF2 points that relax a cluster, with the search for lower states, in the DFT code, 2 runs (102 atoms): 257 to 549 s each on 16 vCPUs (Intel Xeon).", "r²SCAN+rVV10 single points of a cluster lifted off its slab, with the search for lower states, in the DFT code, 2 runs (3 atoms): 85 to 459 s each on 8 vCPUs (AMD EPYC 9755, Intel Xeon)."]}